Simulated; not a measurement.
{"formula": "Cs2Au2ZrTe4", "space_group": "C222", "property": "orbital make-up of the electronic states", "method": {"name": "r²SCAN+rVV10, with Löwdin's projections of the states", "program": "our DFT code", "known_error": "In our tests on 61 crystals, our DFT code and VASP agreed within 0.05 eV on a centre and 1 point on a share nine times in ten, but another choice of orbitals often changes a share by 10 to 60% of itself, and typically moves a centre by 0.1 eV, or by 0.3 for an early metal's d and 0.7 for a metal's p."}, "notes": ["Our DFT code projects the states on free atoms' orbitals, made orthogonal by Löwdin's method, and our own script averages over energy, so counts and shares are approximate.", "A shell's centre is the mean energy of the middle 80% of its filled states, over all its element's atoms, and its marks are the means around their 10% and 90% points. Its count includes its share of the bonds, so a formally empty shell has one too.", "Energies are from the valence-band top, and states are counted down to −12 eV, or −17 for Cs 5p, Zr 4d, Te 5s and Te 5p. A shell may have gaps between its marks, so its centre is a mean and needn't be a level. Weight in a distant band can pull a mark far out, and the centre too.", "The shares of the highest filled and the lowest empty state are means over any states that are degenerate with them. Those within 0.3 eV can differ, since a flatter band nearby can outweigh that state.", "The rest of the states lies in shells that aren't named, such as most elements' outer s, or in no orbital, as between the atoms. Most metals' empty p shells aren't projected on, so their neighbours' counts and shares take in part of that weight.", "The empty d shell of Cs isn't projected on, so the other atoms' shares take in part of that weight.", "These states are calculated without spin–orbit coupling, which would split Au 5d, Cs 5p and Te 5p.", "The remaining notes are on the crystal's structure and ground state.", "The gap in r²SCAN+rVV10 is typically 20 to 30% too narrow, by our tests."], "values": {"filled_shells": {"Cs 5p": {"electrons_per_atom": 6.0, "centre_eV": -8.83, "lower_mark_eV": -9.0, "upper_mark_eV": -8.7}, "Au 5d": {"electrons_per_atom": 9.8, "centre_eV": -3.8, "lower_mark_eV": -4.7, "upper_mark_eV": -1.6}, "Zr 4d": {"electrons_per_atom": 3.0, "centre_eV": -2.12, "lower_mark_eV": null, "upper_mark_eV": -0.7}, "Te 5s": {"electrons_per_atom": 1.8, "centre_eV": -10.96, "lower_mark_eV": -11.4, "upper_mark_eV": -7.7}, "Te 5p": {"electrons_per_atom": 4.7, "centre_eV": -2.27, "lower_mark_eV": -4.7, "upper_mark_eV": -0.5}}, "shares_within_0.3_eV_of_the_valence_band_top_percent": {"Te 5p": 71, "Au 5d": 19, "Zr 4d": 6, "the rest": 4}, "shares_within_0.3_eV_of_the_conduction_band_bottom_percent": {"Zr 4d": 49, "Te 5p": 15, "Te 5s": 3, "Au 5d": 2, "the rest": 30}, "shares_of_the_highest_filled_state_percent": {"Te 5p": 84, "Au 5d": 13, "the rest": 2}, "shares_of_the_lowest_empty_state_percent": {"Zr 4d": 58, "Te 5p": 9, "Au 5d": 1, "the rest": 31}}, "structure": {"cell": {"a": 6.422, "b": 15.249, "c": 6.422}, "sites": [["Cs", "4k", 0.25, 0.25, 0.2559], ["Au", "2a", 0, 0, 0], ["Au", "2c", 0.5, 0, 0.5], ["Zr", "2b", 0, 0.5, 0], ["Te", "8l", 0.2488, 0.3949, 0.752]], "relaxed_in": "r²SCAN+rVV10", "starting_structure": "a guess, made by putting other elements into another crystal's structure, and relaxing or resizing it with learned potentials"}, "ground_state": {"method": "r²SCAN+rVV10", "program": "our DFT code", "energy_above_hull_meV_per_atom": 0, "magnetic_order": "none"}, "notes_on_the_results": {"notes": ["Part of Zr 4d lies far down, among the s bands, which pull its lower mark down to −6.9 eV, so that isn't given as a value.", "The highest energy at which Cs 5p holds most of the states is −8.64 eV, and the next band begins 3.30 eV above that."]}, "run_times": {"this_property": ["Our DFT code, r²SCAN+rVV10 single point with density of states (9 atoms, 100 k-points, 900-point k-mesh for the density of states): 63 s on 16 vCPUs (Intel Xeon)."]}}